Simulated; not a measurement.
{"series": "Thermal ALD from MoI4 and NH3", "what_changes": "the film or its face", "about": "These values are gathered from the members' own records, and the series may have further members that aren't given here. A pair of members is compared in the methods that have both. The methods disagree on it if two put it in opposite orders, each by more than any stated margin, and it's otherwise too close to tell if one is within that margin. Signs are counted likewise. A percentage is null where the mean size is within the margin. Agreement between methods doesn't show that they're right.", "quantities": [{"quantity": "the lowest temperature at which the precursor by itself goes on depositing its metal, or a carbide, nitride, oxide or phosphide of it, in K", "methods_and_checks": ["Our own mean-field simulations of thermal ALD on one face of the film, every 25 °C from 50 to 650 °C, with rate constants from plane-wave DFT: rev-vdW-DF2's structures and vibrations, and each functional's single points. Doses are 10 Pa of the precursor for 2 s and 100 Pa of each co-reactant for 10 s. optB88-vdW is close kin to rev-vdW-DF2, and RPBE has no dispersion, which can give a molecule a false barrier to landing. The model has only the film's own surface and buries free carbon only where a quantity says so, so it can miss the decomposition that ends a real window. It assumes that by-products never return, so that an uphill cycle can run, that a dose of Si or B limits itself, and that just one layer of a compound film can react in a cycle, and mixes freely. It also assumes that H and a co-reactant's own species don't crowd the precursor's, though in DFT's layers they do. Many windows rest on that, so a note gives rev-vdW-DF2's value with shared crowding where it differs. Each cycle has its own list of steps, whose choice can change a carbon-bearing precursor's growth hundreds of times, and decide whether there is any. A full layer can jam, since a step's products need their whole size in it, which can give a false lack of growth. Growth can be very sensitive to those sizes: making one residue 7% smaller cut one cycle's a hundredfold, and giving fragments that differ only in H their own sizes, in place of one, moved some onsets by over 200 K, in several functionals alike. Growth counts as the film's where it's near its composition, the precursor doesn't go on depositing with its residues, and no one foreign solid stays favoured, with over one atom a nm² of its foreign elements on the face, through all the doses (in unlimited growth, the precursor's) of the last cycle, or of most of the last ones where they swing. One usually is after some dose, so a real film may be impure. Growth doesn't count as self-limited where a longer dose of the precursor, or of a co-reactant with Al or Zn, was found to raise the deposit steeply, to several layers. All four functionals put every checked deposition from a halide, a carbonyl or RuO4 too far uphill, by about half of its enthalpy's mean size, so a lack of growth, or etching, may be false even where they agree. This model missed our pass mark against published processes (70% of each outcome right, and temperatures within 50 K, better than guessing their median and 75% in order). So did an earlier version, whose cases guided its changes. It ran at its own doses, on flat faces, and is fitted to no case, but wasn't built blind to any. Growth counted, self-limited or not, at any temperature that the paper tried, unless one foreign solid stayed favoured. The figures are rev-vdW-DF2's. Its new cases are too few for a pass. Of 6 processes that grew the metal, it grew it in 3, but all of those are just old cases with one more dose. In 6 that grew an oxide or a nitride, it grew no metal, but nothing else either. For 7 precursors, its temperatures of decomposition were a mean 219 K from the published ones (42% of the absolute temperature; +162 K with its sign), or 120 K (23%; +40 K) if their carbon can become graphite, against 85 K for guessing their median. Many of the published ones are only upper bounds, and one is disputed. On the old cases, which are no test of the changes, it grew the metal in 19 of the 24 that did (RPBE in 4, and rev-vdW-DF2 in 2 if every adsorbate crowds every other), and wrongly in 3 of the 11 that didn't. It was off by 78 K (16%; +58 K) in 18 lowest reported temperatures of growth, against 47 K for guessing, and by 267 K (50%; +255 K) in 8 of decomposition, or 126 K (24%; +37 K) with graphite, against 86 K. Temperatures outside 50 to 650 °C count as those ends, and without graphite 9 of the 15 precursors didn't decompose below 650 °C. Most of the processes that grew the metal burn the ligands of Ru, Rh or Ir, and none confirms the model's growth from a chloride, or of a silicide or an aluminide. The model also missed our pass mark on published processes for Co, Cu, Ni, Pt, W and four nitrides, with no silicide or aluminide among them. They were listed beforehand, but the model was then changed after runs on closely related cycles, and a few weren't calculated. In rev-vdW-DF2 it grew the metal in 13 of 15 that did (7 if every adsorbate crowds every other, and 4 in RPBE), though two of those were only a Cu precursor's own decomposition. The count stayed at 13 until more of nitrogen's steps were added, which made it 14, but that came after these results had been seen, so the gain is no test. It grew the metal in just 2 of 12 more that had been set aside as poorer tests. It grew a conducting nitride in 2 of 10 that did, and only from 450 °C. Of 28 that gave an oxide, another nitride or nothing, it wrongly grew the conductor in 11 (4 with that crowding), and nothing in 14. With O₂ or O₃ as the only co-reactant, all 12 processes of Co, Cu, Ni and W really gave oxides, but it gave the metal in 7. It was off by a mean 122 K (23% of the absolute temperature; +89 K with its sign) in 11 lowest reported temperatures of growth, most of all on the nitrides, against 79 K for guessing their median. In 11 temperatures of decomposition, many only bounds and none on Cu or Ni, it was off by 264 K (51%; +264 K), or 135 K (26%; +84 K) with graphite, against 66 K. Those figures count as 650 °C the 2 that didn't grow below that, and the 7 that didn't decompose (1 with graphite)."], "members": [{"member": "Mo(110)", "note": "MoI3 leaves as fast as its vapour pressure in the model allows at 400 to 425 °C in rev-vdW-DF2; 425 to 525 °C in r²SCAN+rVV10; 425 to 450 °C in optB88-vdW. That rate is an upper bound, and the pressure can be several powers of ten off, so any etching, onset or end of growth there is unsure. In rev-vdW-DF2 MoI4's dose is over 10,000 times its vapour pressure at 50 to 75 °C, so it would probably just condense there. The model doesn't let it, so any growth there may be false.", "rev-vdW-DF2": 523.0, "r²SCAN+rVV10": 623.0, "optB88-vdW": 548.0, "RPBE": 448.0}, {"member": "β-Mo₂N(001)", "note": "On a nitride the model has only some of the states through which a real cycle may run, and the metal has to lose its halogens and organic ligands before it joins the film. That can decide the outcome, so a lack of growth may be false. Any metal from the precursor by itself grows at this compound face's rates, though it would soon cover the face, so such growth may be false. MoI3 leaves as fast as its vapour pressure in the model allows at 400 to 450 °C in rev-vdW-DF2; 425 to 550 °C in r²SCAN+rVV10; 425 to 475 °C in optB88-vdW. That rate is an upper bound, and the pressure can be several powers of ten off, so any etching, onset or end of growth there is unsure. In rev-vdW-DF2 MoI4's dose is over 10,000 times its vapour pressure at 50 to 75 °C, so it would probably just condense there. The model doesn't let it, so any growth there may be false.", "rev-vdW-DF2": 573.0, "r²SCAN+rVV10": 673.0, "optB88-vdW": 598.0, "RPBE": 598.0}], "agreement": {"margin": 25.0, "all methods but RPBE": {"on_each_member's_sign": {"agree": 2, "disagree": 0}, "on_each_pair's_order": {"agree": 1, "disagree": 0}}, "all methods": {"on_each_member's_sign": {"agree": 2, "disagree": 0}, "on_each_pair's_order": {"agree": 1, "disagree": 0}}, "r²SCAN+rVV10 against rev-vdW-DF2": {"on_each_member's_sign": {"agree": 2, "disagree": 0}, "on_each_pair's_order": {"agree": 1, "disagree": 0}, "mean_difference": 100.0, "mean_absolute_difference_as_percent_of_the_mean_size": 18.2, "mean_absolute_difference_in_changes_between_members_as_percent_of_their_mean_size": 0.0}, "optB88-vdW against rev-vdW-DF2": {"on_each_member's_sign": {"agree": 2, "disagree": 0}, "on_each_pair's_order": {"agree": 1, "disagree": 0}, "mean_difference": 25.0, "mean_absolute_difference_as_percent_of_the_mean_size": 4.6, "mean_absolute_difference_in_changes_between_members_as_percent_of_their_mean_size": 0.0}, "RPBE against rev-vdW-DF2": {"on_each_member's_sign": {"agree": 2, "disagree": 0}, "on_each_pair's_order": {"agree": 1, "disagree": 0}, "mean_difference": -25.0, "mean_absolute_difference_as_percent_of_the_mean_size": 9.1, "mean_absolute_difference_in_changes_between_members_as_percent_of_their_mean_size": 200.0}}}, {"quantity": "the width of the film's window of self-limited growth up to 400 °C, in K (25 for each temperature in it)", "methods_and_checks": ["Our own mean-field simulations of thermal ALD on one face of the film, every 25 °C from 50 to 650 °C, with rate constants from plane-wave DFT: rev-vdW-DF2's structures and vibrations, and each functional's single points. Doses are 10 Pa of the precursor for 2 s and 100 Pa of each co-reactant for 10 s. optB88-vdW is close kin to rev-vdW-DF2, and RPBE has no dispersion, which can give a molecule a false barrier to landing. The model has only the film's own surface and buries free carbon only where a quantity says so, so it can miss the decomposition that ends a real window. It assumes that by-products never return, so that an uphill cycle can run, that a dose of Si or B limits itself, and that just one layer of a compound film can react in a cycle, and mixes freely. It also assumes that H and a co-reactant's own species don't crowd the precursor's, though in DFT's layers they do. Many windows rest on that, so a note gives rev-vdW-DF2's value with shared crowding where it differs. Each cycle has its own list of steps, whose choice can change a carbon-bearing precursor's growth hundreds of times, and decide whether there is any. A full layer can jam, since a step's products need their whole size in it, which can give a false lack of growth. Growth can be very sensitive to those sizes: making one residue 7% smaller cut one cycle's a hundredfold, and giving fragments that differ only in H their own sizes, in place of one, moved some onsets by over 200 K, in several functionals alike. Growth counts as the film's where it's near its composition, the precursor doesn't go on depositing with its residues, and no one foreign solid stays favoured, with over one atom a nm² of its foreign elements on the face, through all the doses (in unlimited growth, the precursor's) of the last cycle, or of most of the last ones where they swing. One usually is after some dose, so a real film may be impure. Growth doesn't count as self-limited where a longer dose of the precursor, or of a co-reactant with Al or Zn, was found to raise the deposit steeply, to several layers. All four functionals put every checked deposition from a halide, a carbonyl or RuO4 too far uphill, by about half of its enthalpy's mean size, so a lack of growth, or etching, may be false even where they agree. This model missed our pass mark against published processes (70% of each outcome right, and temperatures within 50 K, better than guessing their median and 75% in order). So did an earlier version, whose cases guided its changes. It ran at its own doses, on flat faces, and is fitted to no case, but wasn't built blind to any. Growth counted, self-limited or not, at any temperature that the paper tried, unless one foreign solid stayed favoured. The figures are rev-vdW-DF2's. Its new cases are too few for a pass. Of 6 processes that grew the metal, it grew it in 3, but all of those are just old cases with one more dose. In 6 that grew an oxide or a nitride, it grew no metal, but nothing else either. For 7 precursors, its temperatures of decomposition were a mean 219 K from the published ones (42% of the absolute temperature; +162 K with its sign), or 120 K (23%; +40 K) if their carbon can become graphite, against 85 K for guessing their median. Many of the published ones are only upper bounds, and one is disputed. On the old cases, which are no test of the changes, it grew the metal in 19 of the 24 that did (RPBE in 4, and rev-vdW-DF2 in 2 if every adsorbate crowds every other), and wrongly in 3 of the 11 that didn't. It was off by 78 K (16%; +58 K) in 18 lowest reported temperatures of growth, against 47 K for guessing, and by 267 K (50%; +255 K) in 8 of decomposition, or 126 K (24%; +37 K) with graphite, against 86 K. Temperatures outside 50 to 650 °C count as those ends, and without graphite 9 of the 15 precursors didn't decompose below 650 °C. Most of the processes that grew the metal burn the ligands of Ru, Rh or Ir, and none confirms the model's growth from a chloride, or of a silicide or an aluminide. The model also missed our pass mark on published processes for Co, Cu, Ni, Pt, W and four nitrides, with no silicide or aluminide among them. They were listed beforehand, but the model was then changed after runs on closely related cycles, and a few weren't calculated. In rev-vdW-DF2 it grew the metal in 13 of 15 that did (7 if every adsorbate crowds every other, and 4 in RPBE), though two of those were only a Cu precursor's own decomposition. The count stayed at 13 until more of nitrogen's steps were added, which made it 14, but that came after these results had been seen, so the gain is no test. It grew the metal in just 2 of 12 more that had been set aside as poorer tests. It grew a conducting nitride in 2 of 10 that did, and only from 450 °C. Of 28 that gave an oxide, another nitride or nothing, it wrongly grew the conductor in 11 (4 with that crowding), and nothing in 14. With O₂ or O₃ as the only co-reactant, all 12 processes of Co, Cu, Ni and W really gave oxides, but it gave the metal in 7. It was off by a mean 122 K (23% of the absolute temperature; +89 K with its sign) in 11 lowest reported temperatures of growth, most of all on the nitrides, against 79 K for guessing their median. In 11 temperatures of decomposition, many only bounds and none on Cu or Ni, it was off by 264 K (51%; +264 K), or 135 K (26%; +84 K) with graphite, against 66 K. Those figures count as 650 °C the 2 that didn't grow below that, and the 7 that didn't decompose (1 with graphite)."], "members": [{"member": "Mo(110)", "note": "MoI3 leaves as fast as its vapour pressure in the model allows at 400 to 425 °C in rev-vdW-DF2; 425 to 525 °C in r²SCAN+rVV10; 425 to 450 °C in optB88-vdW. That rate is an upper bound, and the pressure can be several powers of ten off, so any etching, onset or end of growth there is unsure. In rev-vdW-DF2 MoI4's dose is over 10,000 times its vapour pressure at 50 to 75 °C, so it would probably just condense there. The model doesn't let it, so any growth there may be false.", "rev-vdW-DF2": 0.0, "r²SCAN+rVV10": 0.0, "optB88-vdW": 0.0, "RPBE": 0.0}, {"member": "β-Mo₂N(001)", "note": "On a nitride the model has only some of the states through which a real cycle may run, and the metal has to lose its halogens and organic ligands before it joins the film. That can decide the outcome, so a lack of growth may be false. In rev-vdW-DF2 a deposit of another composition grows at 250 to 650 °C, which doesn't count as the film. At 250 °C the solids gain 1.0 N for each Mo. Any metal from the precursor by itself grows at this compound face's rates, though it would soon cover the face, so such growth may be false. MoI3 leaves as fast as its vapour pressure in the model allows at 400 to 450 °C in rev-vdW-DF2; 425 to 550 °C in r²SCAN+rVV10; 425 to 475 °C in optB88-vdW. That rate is an upper bound, and the pressure can be several powers of ten off, so any etching, onset or end of growth there is unsure. In rev-vdW-DF2 MoI4's dose is over 10,000 times its vapour pressure at 50 to 75 °C, so it would probably just condense there. The model doesn't let it, so any growth there may be false. In rev-vdW-DF2 at 350 to 400 °C a dose converts or removes nearly all of the main solid in the one layer within reach, so with a deeper reach it might go on. Near or below the simulated amounts of N*, DFT's layers rebuild the face or react, so their saturation is unsure, and a real face may go on reacting.", "rev-vdW-DF2": 0.0, "r²SCAN+rVV10": 0.0, "optB88-vdW": 0.0, "RPBE": 0.0}], "agreement": {"margin": 25.0, "all methods but RPBE": {"on_each_member's_sign": {"agree": 0, "disagree": 0, "too_close_to_tell": 2}, "on_each_pair's_order": {"agree": 0, "disagree": 0, "too_close_to_tell": 1}}, "all methods": {"on_each_member's_sign": {"agree": 0, "disagree": 0, "too_close_to_tell": 2}, "on_each_pair's_order": {"agree": 0, "disagree": 0, "too_close_to_tell": 1}}, "r²SCAN+rVV10 against rev-vdW-DF2": {"on_each_member's_sign": {"agree": 0, "disagree": 0, "too_close_to_tell": 2}, "on_each_pair's_order": {"agree": 0, "disagree": 0, "too_close_to_tell": 1}, "mean_difference": 0.0, "mean_absolute_difference_as_percent_of_the_mean_size": null, "mean_absolute_difference_in_changes_between_members_as_percent_of_their_mean_size": null}, "optB88-vdW against rev-vdW-DF2": {"on_each_member's_sign": {"agree": 0, "disagree": 0, "too_close_to_tell": 2}, "on_each_pair's_order": {"agree": 0, "disagree": 0, "too_close_to_tell": 1}, "mean_difference": 0.0, "mean_absolute_difference_as_percent_of_the_mean_size": null, "mean_absolute_difference_in_changes_between_members_as_percent_of_their_mean_size": null}, "RPBE against rev-vdW-DF2": {"on_each_member's_sign": {"agree": 0, "disagree": 0, "too_close_to_tell": 2}, "on_each_pair's_order": {"agree": 0, "disagree": 0, "too_close_to_tell": 1}, "mean_difference": 0.0, "mean_absolute_difference_as_percent_of_the_mean_size": null, "mean_absolute_difference_in_changes_between_members_as_percent_of_their_mean_size": null}}}]}